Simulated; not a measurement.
{"formula": "La5CoSn2", "space_group": "Pbam", "property": "a calculation that gave no result", "of": {"calculation": "a calculation of field gradients", "settings": {"element": "Co", "spin_orbit": false}}, "method": {"name": "a calculation of field gradients, for the crystal as relaxed in r²SCAN", "program": "dft"}, "notes": ["The remaining notes are on the crystal's structure and ground state.", "r²SCAN can give a metal moments that are too large, or that the real one lacks, and can choose the wrong order."], "structure": {"cell": {"a": 8.409, "b": 12.485, "c": 4.838}, "sites": [["La", "2a", 0, 0, 0], ["La", "4g", 0.1163, 0.3116, 0], ["La", "4h", 0.194, 0.5661, 0.5], ["Co", "2c", 0, 0.5, 0], ["Sn", "4h", 0.089, 0.8287, 0.5]], "relaxed_in": "r²SCAN", "starting_structure": "a guess, made by putting other elements into another crystal's structure, and relaxing or resizing it with learned potentials"}, "ground_state": {"method": "r²SCAN", "program": "dft", "energy_above_hull_meV_per_atom": 0, "magnetic_order": "antiferromagnetic"}, "notes_on_the_results": {"notes": ["The electrons settled in another state when they were calculated again."]}, "run_times": {"this_calculation": ["r²SCAN single point with electric field gradients, 3 runs (32 atoms, spin-polarised): from 19 min (60 k-points) to 46 min (96 k-points) on 16 vCPUs (AMD EPYC), summing to 89 min."]}}